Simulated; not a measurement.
{"formula": "Mg18In11", "space_group": "Cm", "property": "plasma frequency and Fermi velocity", "method": {"name": "r²SCAN", "program": "The DFT code and BoltzTraP2 26.3.1", "known_error": "In our tests on 28 metals, its plasma frequencies missed the measured ones by 13% in the median and were mostly too high, most of all in the magnets Fe and FeSn, at 1.7 and 2.6 times the measured."}, "notes": ["BoltzTraP2 interpolated the bands from 1733 irreducible k-points. The sums over the Fermi surface are at 300 K, without spin–orbit coupling. The plasma frequency is Drude's, unscreened. All electrons are taken to have one mean free path λ, which isn't calculated. Correlations that make electrons heavier are left out."], "structure": {"cell": {"a": 11.005, "b": 15.543, "c": 9.515, "beta": 124.63}, "sites": [["Mg", "2a", 0, 0, 0], ["Mg", "2a", -0.0016, 0, 0.3435], ["Mg", "2a", 0.3119, 0, 0.0507], ["Mg", "2a", 0.338, 0, 0.6869], ["Mg", "2a", 0.5908, 0, 0.6165], ["Mg", "2a", 0.6206, 0, 0.1448], ["Mg", "4b", 0.0054, 0.2982, 0.6465], ["Mg", "4b", 0.0384, 0.3574, 0.3314], ["Mg", "4b", 0.1944, 0.2013, 0.0254], ["Mg", "4b", 0.3258, 0.3317, 0.3352], ["Mg", "4b", 0.3341, 0.346, 0.7376], ["Mg", "4b", 0.4349, 0.1574, 0.9357], ["In", "2a", 0.7946, 0, 0.5088], ["In", "4b", 0.0896, 0.0971, 0.7226], ["In", "4b", 0.184, 0.1913, 0.5328], ["In", "4b", 0.2043, 0.4028, 0.9489], ["In", "4b", 0.2842, 0.094, 0.3389], ["In", "4b", 0.4887, 0.3117, 0.1409]], "relaxed_in": "r²SCAN", "starting_structure": "a guess, made by putting other elements into another crystal's structure, and relaxing or resizing it with learned potentials"}, "values": {"plasma_frequency_eV": 3.73, "rms_fermi_velocity_1e5_m_per_s": 5.8, "resistivity_times_mean_free_path_1e-16_ohm_m2": 23.0, "lowest_plasma_frequency_eV": 3.7, "highest_plasma_frequency_eV": 3.79, "resistivity_times_mean_free_path_along_best_axis_1e-16_ohm_m2": 22.4, "resistivity_times_mean_free_path_along_worst_axis_1e-16_ohm_m2": 23.6}, "ground_state": {"method": "r²SCAN", "program": "dft", "energy_above_hull_meV_per_atom": 48, "magnetic_order": "none"}, "notes_on_the_results": {"notes": ["The plasma frequency is 3.79 eV along c, 3.71 along b and 3.70 normal to the bc plane, with a root mean square of 3.73. On their own k-mesh, these sums have 0.37 states per eV and atom at the Fermi level.", "The resistivity times λ is 22.4 × 10⁻¹⁶ Ω m² normal to the ab plane, 23.1 along a and 23.6 along b, with a harmonic mean of 23.0."]}, "run_times": {"this_property": ["r²SCAN single point with band energies, 10 runs (29 atoms, 4×4×4 k-mesh): from 59 s (bands at 36 k-points) to 9.6 min (bands at 866 k-points) on 16 vCPUs, summing to 40 min.", "BoltzTraP2, band interpolation and Boltzmann transport, 5 runs (29 atoms): from 5 s (12 bands, 93 irreducible k-points) to 26 s (12 bands, 1,733 irreducible k-points) on 4 vCPUs (AMD EPYC), summing to 53 s.", "Together these used 11 vCPU-hours."]}}